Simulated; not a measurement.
{"series": "Adsorption of the methylaluminium chlorides on bare tetragonal SrTiO₃(001), SrO-ended", "what_changes": "the number of Cl", "about": "These values are gathered from the members' own records, and the series may have further members that aren't given here. A pair of members is compared in the methods that have both. The methods disagree on it if two put it in opposite orders, each by more than any stated margin, and it's otherwise too close to tell if one is within that margin. Signs are counted likewise. A percentage is null where the mean size is within the margin. Agreement between methods doesn't show that they're right.", "quantities": [{"quantity": "adsorption energy, in eV", "methods_and_checks": ["Plane-wave PAW DFT, with one adsorbate in a periodic slab's cell. A learned potential proposed the poses, r²SCAN+rVV10 relaxed the best, and the other functionals took its lowest structure, which they relaxed again on metals and left as it was elsewhere, so another form may be lower in them. Each value is for the lowest structure found in which the adsorbate stays whole, counted from the clean slab and the free adsorbate, and is negative for binding. A member that reacted in every start, or in effect in its lowest structure, is missing. Reactions weren't searched for and no barrier was calculated, so a member with no remark on a lower product may be only metastable too. Members can also differ in their cell, as each one's coverage shows, and unlike surfaces in their slab's thickness and in how fully they're ended."], "members": [{"member": "AlMe3", "note": "0.8 per nm²; Al bonded to the surface's O at 1.77 Å; counted from the monomer, though its vapour can be largely dimers; its class is unchecked against measurements", "r²SCAN+rVV10": -3.2, "rev-vdW-DF2": -2.81, "RPBE-D3": -2.92, "HSE06-D3": -3.42, "ωB97M-V": -3.23}, {"member": "AlMe2Cl", "note": "0.8 per nm²; Al bonded to the surface's O at 1.74 Å; counted from the monomer, though its vapour can be largely dimers; its class is unchecked against measurements", "r²SCAN+rVV10": -3.67, "rev-vdW-DF2": -3.27, "RPBE-D3": -3.33, "HSE06-D3": -3.92, "ωB97M-V": -3.72}, {"member": "AlCl3", "note": "0.8 per nm²; Al bonded to the surface's O at 1.71 Å; counted from the monomer, though its vapour can be largely dimers; its class is unchecked against measurements", "r²SCAN+rVV10": -4.5, "rev-vdW-DF2": -4.1, "RPBE-D3": -4.17, "HSE06-D3": -4.82, "ωB97M-V": -4.59}], "agreement": {"margin": 0.05, "all methods": {"on_each_member's_sign": {"agree": 3, "disagree": 0}, "on_each_pair's_order": {"agree": 3, "disagree": 0}}, "rev-vdW-DF2 against r²SCAN+rVV10": {"on_each_member's_sign": {"agree": 3, "disagree": 0}, "on_each_pair's_order": {"agree": 3, "disagree": 0}, "mean_difference": 0.397, "mean_absolute_difference_as_percent_of_the_mean_size": 10.5, "mean_absolute_difference_in_changes_between_members_as_percent_of_their_mean_size": 0.8}, "RPBE-D3 against r²SCAN+rVV10": {"on_each_member's_sign": {"agree": 3, "disagree": 0}, "on_each_pair's_order": {"agree": 3, "disagree": 0}, "mean_difference": 0.317, "mean_absolute_difference_as_percent_of_the_mean_size": 8.4, "mean_absolute_difference_in_changes_between_members_as_percent_of_their_mean_size": 4.6}, "HSE06-D3 against r²SCAN+rVV10": {"on_each_member's_sign": {"agree": 3, "disagree": 0}, "on_each_pair's_order": {"agree": 3, "disagree": 0}, "mean_difference": -0.263, "mean_absolute_difference_as_percent_of_the_mean_size": 6.9, "mean_absolute_difference_in_changes_between_members_as_percent_of_their_mean_size": 7.7}, "ωB97M-V against r²SCAN+rVV10": {"on_each_member's_sign": {"agree": 3, "disagree": 0}, "on_each_pair's_order": {"agree": 3, "disagree": 0}, "mean_difference": -0.0567, "mean_absolute_difference_as_percent_of_the_mean_size": 1.5, "mean_absolute_difference_in_changes_between_members_as_percent_of_their_mean_size": 4.6}}}]}